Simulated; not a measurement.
{"series": "The wires of Nb (bcc) along [110]", "what_changes": "the diameter, and with it the cross-section's shape and any surplus element", "about": "These values are gathered from the members' own records, and the series may have further members that aren't given here. A pair of members is compared in the methods that have both. The methods disagree on it if two put it in opposite orders, each by more than any stated margin, and it's otherwise too close to tell if one is within that margin. Signs are counted likewise. A percentage is null where the mean size is within the margin. Agreement between methods doesn't show that they're right.", "quantities": [{"quantity": "the ballistic conductance per area along [110], in 1/(fΩ m²)", "methods_and_checks": [{"for": ["0.45 nm, of Nb4", "0.63 nm, of Nb8", "0.83 nm, of Nb14", "1.09 nm, of Nb24", "1.34 nm, of Nb36"], "about": "Plane-wave DFT in VASP, for perfect, free-standing cuts through the crystal, relaxed in r²SCAN in their shortest repeat, and scaled to each other method's lattice. PBEsol+SOC has spin–orbit coupling. Sizes are nominal. The ballistic conductance counts the open channels at 300 K, and isn't a resistivity. It hasn't been checked against measurements."}, {"for": ["1.54 nm, of Nb48"], "about": "Plane-wave DFT in VASP, for perfect, free-standing cuts through the crystal, relaxed in r²SCAN in their shortest repeat, and scaled to each other method's lattice. Sizes are nominal. The ballistic conductance counts the open channels at 300 K, and isn't a resistivity. It hasn't been checked against measurements."}], "members": [{"member": "0.45 nm, of Nb4", "note": "r²SCAN's lower state has almost no moments in the atoms' spheres, as its spin cancels within each. It has moments in r²SCAN, unlike the bulk in these runs. r²SCAN tends to overestimate a metal's moments, so they may be too large or spurious. Only r²SCAN's values are of a state with spin, as the other methods' final runs have none, which is part of their spread. In r²SCAN two starts ended in different states of the spins, and this is the lowest that we found.", "r²SCAN": 0.98, "PBEsol": 2.9, "RPBE": 2.84, "PBEsol+SOC": 2.9}, {"member": "0.63 nm, of Nb8", "note": "In r²SCAN, PBEsol, RPBE and PBEsol+SOC the conductance changes by over half within 0.1 eV of the chemical potential, so a small error in the levels would move it much.", "r²SCAN": 0.7, "PBEsol": 0.778, "RPBE": 0.726, "PBEsol+SOC": 0.718}, {"member": "0.83 nm, of Nb14", "note": "It has moments in r²SCAN, unlike the bulk in these runs. r²SCAN tends to overestimate a metal's moments, so they may be too large or spurious. The methods differ by over half on the largest moment, which is part of their spread. PBEsol's state has some spin, which PBEsol+SOC leaves out, so their difference needn't have the size, or even the sign, of spin–orbit coupling's own effect.", "r²SCAN": 0.752, "PBEsol": 0.894, "RPBE": 0.862, "PBEsol+SOC": 0.824}, {"member": "1.09 nm, of Nb24", "note": "It has moments in r²SCAN, unlike the bulk in these runs. r²SCAN tends to overestimate a metal's moments, so they may be too large or spurious. The methods differ by over half on the largest moment, which is part of their spread.", "r²SCAN": 0.634, "PBEsol": 0.929, "RPBE": 0.914, "PBEsol+SOC": 0.893}, {"member": "1.34 nm, of Nb36", "note": "It has moments in r²SCAN, unlike the bulk in these runs. r²SCAN tends to overestimate a metal's moments, so they may be too large or spurious. The methods differ by over half on the largest moment, which is part of their spread.", "r²SCAN": 0.53, "PBEsol": 0.682, "RPBE": 0.66, "PBEsol+SOC": 0.6}, {"member": "1.54 nm, of Nb48", "note": "It has moments in r²SCAN, unlike the bulk in these runs. r²SCAN tends to overestimate a metal's moments, so they may be too large or spurious. The methods differ by over half on the largest moment, which is part of their spread. Its moments gain only 10 meV, on few k-points, and weren't checked on denser ones, which removed some such gains in other wires.", "r²SCAN": 0.46, "PBEsol": 0.576, "RPBE": 0.563}], "agreement": {"margin": 0.06, "all methods": {"on_each_member's_sign": {"agree": 6, "disagree": 0}, "on_each_pair's_order": {"agree": 12, "disagree": 2, "too_close_to_tell": 1}}, "PBEsol against r²SCAN": {"on_each_member's_sign": {"agree": 6, "disagree": 0}, "on_each_pair's_order": {"agree": 12, "disagree": 1, "too_close_to_tell": 2}, "mean_difference": 0.45, "mean_absolute_difference_as_percent_of_the_mean_size": 66.6, "mean_absolute_difference_in_changes_between_members_as_percent_of_their_mean_size": 292.8}, "RPBE against r²SCAN": {"on_each_member's_sign": {"agree": 6, "disagree": 0}, "on_each_pair's_order": {"agree": 12, "disagree": 1, "too_close_to_tell": 2}, "mean_difference": 0.418, "mean_absolute_difference_as_percent_of_the_mean_size": 61.9, "mean_absolute_difference_in_changes_between_members_as_percent_of_their_mean_size": 291.7}, "PBEsol+SOC against r²SCAN": {"on_each_member's_sign": {"agree": 5, "disagree": 0}, "on_each_pair's_order": {"agree": 7, "disagree": 2, "too_close_to_tell": 1}, "mean_difference": 0.468, "mean_absolute_difference_as_percent_of_the_mean_size": 65.0, "mean_absolute_difference_in_changes_between_members_as_percent_of_their_mean_size": 392.2}}}, {"quantity": "the excess energy over the bulk and any surplus element, for the nominal surface, in J/m²", "methods_and_checks": [{"for": ["0.45 nm, of Nb4", "0.63 nm, of Nb8", "0.83 nm, of Nb14", "1.09 nm, of Nb24", "1.34 nm, of Nb36"], "about": "Plane-wave DFT in VASP, for perfect, free-standing cuts through the crystal, relaxed in r²SCAN in their shortest repeat, and scaled to each other method's lattice. PBEsol+SOC has spin–orbit coupling. Sizes are nominal. The ballistic conductance counts the open channels at 300 K, and isn't a resistivity. It hasn't been checked against measurements."}, {"for": ["1.54 nm, of Nb48"], "about": "Plane-wave DFT in VASP, for perfect, free-standing cuts through the crystal, relaxed in r²SCAN in their shortest repeat, and scaled to each other method's lattice. Sizes are nominal. The ballistic conductance counts the open channels at 300 K, and isn't a resistivity. It hasn't been checked against measurements."}], "members": [{"member": "0.45 nm, of Nb4", "note": "r²SCAN's lower state has almost no moments in the atoms' spheres, as its spin cancels within each. It has moments in r²SCAN, unlike the bulk in these runs. r²SCAN tends to overestimate a metal's moments, so they may be too large or spurious. Only r²SCAN's values are of a state with spin, as the other methods' final runs have none, which is part of their spread. In r²SCAN two starts ended in different states of the spins, and this is the lowest that we found.", "r²SCAN": 2.52, "PBEsol": 2.73, "RPBE": 2.21}, {"member": "0.63 nm, of Nb8", "note": "In r²SCAN, PBEsol, RPBE and PBEsol+SOC the conductance changes by over half within 0.1 eV of the chemical potential, so a small error in the levels would move it much.", "r²SCAN": 2.51, "PBEsol": 2.67, "RPBE": 2.19}, {"member": "0.83 nm, of Nb14", "note": "It has moments in r²SCAN, unlike the bulk in these runs. r²SCAN tends to overestimate a metal's moments, so they may be too large or spurious. The methods differ by over half on the largest moment, which is part of their spread. PBEsol's state has some spin, which PBEsol+SOC leaves out, so their difference needn't have the size, or even the sign, of spin–orbit coupling's own effect.", "r²SCAN": 2.46, "PBEsol": 2.6, "RPBE": 2.14}, {"member": "1.09 nm, of Nb24", "note": "It has moments in r²SCAN, unlike the bulk in these runs. r²SCAN tends to overestimate a metal's moments, so they may be too large or spurious. The methods differ by over half on the largest moment, which is part of their spread.", "r²SCAN": 2.45, "PBEsol": 2.59, "RPBE": 2.14}, {"member": "1.34 nm, of Nb36", "note": "It has moments in r²SCAN, unlike the bulk in these runs. r²SCAN tends to overestimate a metal's moments, so they may be too large or spurious. The methods differ by over half on the largest moment, which is part of their spread.", "r²SCAN": 2.45, "PBEsol": 2.59, "RPBE": 2.14}, {"member": "1.54 nm, of Nb48", "note": "It has moments in r²SCAN, unlike the bulk in these runs. r²SCAN tends to overestimate a metal's moments, so they may be too large or spurious. The methods differ by over half on the largest moment, which is part of their spread. Its moments gain only 10 meV, on few k-points, and weren't checked on denser ones, which removed some such gains in other wires.", "r²SCAN": 2.46, "PBEsol": 2.6, "RPBE": 2.15}], "agreement": {"margin": 0.03, "all methods": {"on_each_member's_sign": {"agree": 6, "disagree": 0}, "on_each_pair's_order": {"agree": 8, "disagree": 0, "too_close_to_tell": 7}}, "PBEsol against r²SCAN": {"on_each_member's_sign": {"agree": 6, "disagree": 0}, "on_each_pair's_order": {"agree": 8, "disagree": 0, "too_close_to_tell": 7}, "mean_difference": 0.155, "mean_absolute_difference_as_percent_of_the_mean_size": 6.3, "mean_absolute_difference_in_changes_between_members_as_percent_of_their_mean_size": 77.4}, "RPBE against r²SCAN": {"on_each_member's_sign": {"agree": 6, "disagree": 0}, "on_each_pair's_order": {"agree": 8, "disagree": 0, "too_close_to_tell": 7}, "mean_difference": -0.313, "mean_absolute_difference_as_percent_of_the_mean_size": 12.7, "mean_absolute_difference_in_changes_between_members_as_percent_of_their_mean_size": 15.1}}}]}